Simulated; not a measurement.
{"formula": "Hf6BBi2", "space_group": "P-62m", "property": "plasma frequency and Fermi velocity", "method": {"name": "r²SCAN", "program": "The DFT code and BoltzTraP2 26.3.1", "known_error": "In our tests on 28 metals, its plasma frequencies missed the measured ones by 13% in the median and were mostly too high, most of all in the magnets Fe and FeSn, at 1.7 and 2.6 times the measured."}, "notes": ["BoltzTraP2 interpolated the bands from 120 irreducible k-points. The sums over the Fermi surface are at 300 K, without spin–orbit coupling. The plasma frequency is Drude's, unscreened. All electrons are taken to have one mean free path λ, which isn't calculated. Correlations that make electrons heavier are left out."], "values": {"plasma_frequency_eV": 2.11, "rms_fermi_velocity_1e5_m_per_s": 3.46, "resistivity_times_mean_free_path_1e-16_ohm_m2": 40.0, "lowest_plasma_frequency_eV": 1.07, "highest_plasma_frequency_eV": 3.33, "resistivity_times_mean_free_path_along_best_axis_1e-16_ohm_m2": 16.2, "resistivity_times_mean_free_path_along_worst_axis_1e-16_ohm_m2": 151}, "structure": {"cell": {"a": 7.551, "c": 3.746}, "sites": [["Hf", "3f", 0.3791, 0, 0], ["Hf", "3g", 0.7743, 0, 0.5], ["B", "1a", 0, 0, 0], ["Bi", "2d", "1/3", "2/3", 0.5]], "relaxed_in": "r²SCAN", "starting_structure": "a guess, made by putting other elements into a structure that a learned potential had relaxed, and scaling its cell"}, "ground_state": {"method": "r²SCAN", "program": "dft", "energy_above_hull_meV_per_atom": 0, "magnetic_order": "none"}, "notes_on_the_results": {"notes": ["The plasma frequency is 1.07 eV in the ab plane and 3.33 along c, with a root mean square of 2.11. On their own k-mesh, these sums have 0.29 states per eV and atom at the Fermi level.", "The resistivity times λ is 151 × 10⁻¹⁶ Ω m² in the ab plane and 16.2 along c, with a harmonic mean of 40.0."]}, "run_times": {"this_property": ["r²SCAN single point with band energies (9 atoms, 297 k-points, bands at 49 k-points): 30 s on 4 vCPUs (AMD EPYC).", "r²SCAN single point with band energies, 2 runs (9 atoms, 297 k-points): 10 s (bands at 120 k-points) and 36 s (bands at 320 k-points) on 16 vCPUs (AMD EPYC).", "BoltzTraP2, band interpolation and Boltzmann transport, 2 runs (9 atoms, 5 bands): 3 s (120 irreducible k-points) and 4 s (49 irreducible k-points) on 4 vCPUs (AMD EPYC).", "Together these used 15 vCPU-minutes."]}}